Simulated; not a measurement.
{"series": "The ideal strength of Cr3Si-type crystals in tension along [1 0 0]", "what_changes": "the crystal", "about": "These values are gathered from the members' own records, and the series may have further members that aren't given here. A pair of members is compared in the methods that have both. The methods disagree on it if two put it in opposite orders, each by more than any stated margin, and it's otherwise too close to tell if one is within that margin. Signs are counted likewise. A percentage is null where the mean size is within the margin. Agreement between methods doesn't show that they're right.", "quantities": [{"quantity": "the peak stress, in GPa", "methods_and_checks": ["The ideal strength is the first peak of the true stress against the engineering strain, along a path that keeps the cell's periodicity and the symmetry that the load leaves. It is an upper bound for a crystal with no defects, and real ones usually fail far below it. Each functional followed its own path in VASP 6.6.1 (a patched build). On the cases calculated so far, the main method missed its check against published measurements, most of them taken from abstracts or at second hand: the limit in tension should be at least the strength of the best whiskers, nanowires and sheets, and was 2.4 times that at the median of 31 axes. But it was over 10% below in 5, mostly fcc metals along [1 1 0], whose measurements are themselves doubtful. Over all, the order was right in 84% of the pairs whose measurements differ by over 30%."], "members": [{"member": "Cr3Si-type Mo3Al", "note": "In r²SCAN the path becomes unstable at about 18.5% strain and 38.8 GPa, which is 95% of its highest stress, by a soft phonon at q = (0.5, 0, 0.5). Beyond that the crystal would leave this path. It may fail there, or turn into a less symmetric form that carries more, which wasn't followed.", "r2SCAN": 41.0, "PBEsol": 41.6, "RPBE": 36.6}, {"member": "Cr3Si-type Mo3Si", "note": "In r²SCAN the path becomes unstable at about 17.9% strain and 37.2 GPa, which is 93% of its highest stress, by a soft phonon at q = (0.5, 0, 0.5). Beyond that the crystal would leave this path. It may fail there, or turn into a less symmetric form that carries more, which wasn't followed.", "r2SCAN": 39.9, "PBEsol": 41.1, "RPBE": 36.2}], "agreement": {"margin": 0.2, "all methods": {"on_each_member's_sign": {"agree": 2, "disagree": 0}, "on_each_pair's_order": {"agree": 1, "disagree": 0}}, "PBEsol against r2SCAN": {"on_each_member's_sign": {"agree": 2, "disagree": 0}, "on_each_pair's_order": {"agree": 1, "disagree": 0}, "mean_difference": 0.9, "mean_absolute_difference_as_percent_of_the_mean_size": 2.2, "mean_absolute_difference_in_changes_between_members_as_percent_of_their_mean_size": 54.5}, "RPBE against r2SCAN": {"on_each_member's_sign": {"agree": 2, "disagree": 0}, "on_each_pair's_order": {"agree": 1, "disagree": 0}, "mean_difference": -4.05, "mean_absolute_difference_as_percent_of_the_mean_size": 10.0, "mean_absolute_difference_in_changes_between_members_as_percent_of_their_mean_size": 63.6}}}, {"quantity": "the strain at the peak, in per cent", "methods_and_checks": ["The ideal strength is the first peak of the true stress against the engineering strain, along a path that keeps the cell's periodicity and the symmetry that the load leaves. It is an upper bound for a crystal with no defects, and real ones usually fail far below it. Each functional followed its own path in VASP 6.6.1 (a patched build). On the cases calculated so far, the main method missed its check against published measurements, most of them taken from abstracts or at second hand: the limit in tension should be at least the strength of the best whiskers, nanowires and sheets, and was 2.4 times that at the median of 31 axes. But it was over 10% below in 5, mostly fcc metals along [1 1 0], whose measurements are themselves doubtful. Over all, the order was right in 84% of the pairs whose measurements differ by over 30%."], "members": [{"member": "Cr3Si-type Mo3Al", "note": "In r²SCAN the path becomes unstable at about 18.5% strain and 38.8 GPa, which is 95% of its highest stress, by a soft phonon at q = (0.5, 0, 0.5). Beyond that the crystal would leave this path. It may fail there, or turn into a less symmetric form that carries more, which wasn't followed.", "r2SCAN": 27.5, "PBEsol": 27.5, "RPBE": 27.5}, {"member": "Cr3Si-type Mo3Si", "note": "In r²SCAN the path becomes unstable at about 17.9% strain and 37.2 GPa, which is 93% of its highest stress, by a soft phonon at q = (0.5, 0, 0.5). Beyond that the crystal would leave this path. It may fail there, or turn into a less symmetric form that carries more, which wasn't followed.", "r2SCAN": 32.5, "PBEsol": 32.5, "RPBE": 32.5}], "agreement": {"margin": 2.0, "all methods": {"on_each_member's_sign": {"agree": 2, "disagree": 0}, "on_each_pair's_order": {"agree": 1, "disagree": 0}}, "PBEsol against r2SCAN": {"on_each_member's_sign": {"agree": 2, "disagree": 0}, "on_each_pair's_order": {"agree": 1, "disagree": 0}, "mean_difference": 0.0, "mean_absolute_difference_as_percent_of_the_mean_size": 0.0, "mean_absolute_difference_in_changes_between_members_as_percent_of_their_mean_size": 0.0}, "RPBE against r2SCAN": {"on_each_member's_sign": {"agree": 2, "disagree": 0}, "on_each_pair's_order": {"agree": 1, "disagree": 0}, "mean_difference": 0.0, "mean_absolute_difference_as_percent_of_the_mean_size": 0.0, "mean_absolute_difference_in_changes_between_members_as_percent_of_their_mean_size": 0.0}}}]}